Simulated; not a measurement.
{"series": "The size of an interstitial Au in crystals with a gap, at the charge -1", "what_changes": "the host", "about": "These values are gathered from the members' own records, and the series may have further members that aren't given here. A pair of members is compared in the methods that have both. The methods disagree on it if two put it in opposite orders, each by more than any stated margin, and it's otherwise too close to tell if one is within that margin. Signs are counted likewise. A percentage is null where the mean size is within the margin. Agreement between methods doesn't show that they're right.", "quantities": [{"quantity": "the relaxation volume with the Fermi level tied to the valence band's edge, in Å³", "methods_and_checks": ["Plane-wave PAW DFT, from supercells' stresses, with each method on its own lattice. Against measurements, and as a share of their mean size, HSE06 missed the volumes of 12 dopants in Si, Ge, GaAs and diamond by 20% on average, the pressure shifts of 16 levels in Si, Ge, GaAs and InP by 19%, and the traceless dipoles of 6 defects in Si and diamond by 26%, with every clear sign right. Most of those levels' shifts are largely the band's own. No other host was checked, and so no oxide or nitride."], "members": [{"member": "4H-SiC", "note": "At the charge -1 the added Au has taken a site of Si, and the atom between the sites is the Si that it ousted."}, {"member": "monoclinic HfO2", "note": "The search had doubts of its own about this state, such as a rearranged host or a poor fit to a point charge.", "HSE06": 12.1, "DD-r²SCAN": 13.6, "r²SCAN": 13.8}, {"member": "α-Al2O3", "note": "The search had doubts of its own about this state, such as a rearranged host or a poor fit to a point charge.", "HSE06": 26.4, "DD-r²SCAN": 26.0, "r²SCAN": 26.8}, {"member": "α-quartz", "note": "The search had doubts of its own about this state, such as a rearranged host or a poor fit to a point charge. This volume may depend on the supercell."}, {"member": "β-Si3N4", "HSE06": 5.1, "DD-r²SCAN": 5.3, "r²SCAN": 5.5}]}]}